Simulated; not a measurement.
{"formula": "Ti4Ru7Sb6", "space_group": "Im-3m", "property": "Bader charges", "method": {"name": "r²SCAN, with Bader's analysis of the density", "program": "our DFT code", "known_error": "In our tests on over 100 crystals, our DFT code's and VASP's mean charges of an element differed by 0.01 e in the median, and by about 0.3 e at most, in perchlorates, where our DFT code's match a calculation with all the electrons."}, "notes": ["A Bader charge is not an oxidation state: in a salt it's usually smaller, and in an alloy it also counts how the atoms share the space.", "Our own script averages the atoms' charges, and gives any maximum of the density on a bond between two like atoms of a non-metal or metalloid to those atoms.", "Electrons between the atoms, as in an electride, count as an atom's unless the density has a maximum there.", "The values leave out spin–orbit coupling."], "structure": {"cell": {"a": 8.374}, "sites": [["Ti", "8c", 0.25, 0.25, 0.25], ["Ru", "2a", 0, 0, 0], ["Ru", "12d", 0.25, 0, 0.5], ["Sb", "12e", 0.3099, 0, 0]], "relaxed_in": "r²SCAN", "starting_structure": "a guess, made by putting other elements into a known structure and scaling its cell"}, "values": {"mean_charges_e": {"Ti": 1.44, "Ru": -0.7, "Sb": -0.14}, "mean_basin_volumes_Å3": {"Ti": 11.3, "Ru": 18.1, "Sb": 20.3}}, "ground_state": {"method": "r²SCAN", "program": "our DFT code", "energy_above_hull_meV_per_atom": 294, "magnetic_order": "none"}, "run_times": {"this_property": ["Our DFT code, r²SCAN single point with Bader charges (17 atoms, 7×7×7 k-mesh): 64 s on 4 vCPUs (Intel Xeon)."]}}